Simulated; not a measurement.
{"series": "Adsorption of compounds of Al on amorphous SiO₂ with 2.1 OSiMe₃ and 2.1 OH per nm²", "what_changes": "the ligands", "about": "These values are gathered from the members' own records, and the series may have further members that aren't given here. A pair of members is compared in the methods that have both. The methods disagree on it if two put it in opposite orders, each by more than any stated margin, and it's otherwise too close to tell if one is within that margin. Signs are counted likewise. A percentage is null where the mean size is within the margin. Agreement between methods doesn't show that they're right.", "quantities": [{"quantity": "adsorption energy, in eV", "methods_and_checks": ["Plane-wave PAW DFT, with one adsorbate in a periodic slab's cell. A learned potential proposed the poses, r²SCAN+rVV10 relaxed the best, and the other functionals took its lowest structure, which they relaxed again on metals and left as it was elsewhere, so another form may be lower in them. Each value is for the lowest structure found in which the adsorbate stays whole, counted from the clean slab and the free adsorbate, and is negative for binding. A member that reacted in every start, or in effect in its lowest structure, is missing. Reactions weren't searched for and no barrier was calculated, so a member with no remark on a lower product may be only metastable too. Members can also differ in their cell, as each one's coverage shows, and unlike surfaces in their slab's thickness and in how fully they're ended."], "members": [{"member": "AlCl3", "note": "0.7 per nm²; Al bonded to the surface's O at 1.85 Å, hydrogen-bonded, reaching below the outermost atoms; counted from a metastable form of the clean slab; counted from the monomer, though its vapour can be largely dimers; its class is unchecked against measurements; its own record has a doubt", "r²SCAN+rVV10": -1.76, "rev-vdW-DF2": -1.47, "RPBE-D3": -1.29, "HSE06-D3": -1.77, "ωB97M-V": -1.81}, {"member": "AlMe2Cl", "note": "0.7 per nm²; Al bonded to the surface's O at 1.95 Å, reaching below the outermost atoms; counted from a metastable form of the clean slab; counted from the monomer, though its vapour can be largely dimers; its class is unchecked against measurements; its own record has a doubt", "r²SCAN+rVV10": -1.36, "rev-vdW-DF2": -1.17, "RPBE-D3": -1.12, "HSE06-D3": -1.4, "ωB97M-V": -1.4}, {"member": "AlMe3", "note": "0.7 per nm²; Al bonded to the surface's O at 2.01 Å, reaching below the outermost atoms; counted from a metastable form of the clean slab; counted from the monomer, though its vapour can be largely dimers; its class is unchecked against measurements; its own record has a doubt", "r²SCAN+rVV10": -1.13, "rev-vdW-DF2": -0.93, "RPBE-D3": -0.88, "HSE06-D3": -1.12, "ωB97M-V": -1.16}], "agreement": {"margin": 0.05, "all methods": {"on_each_member's_sign": {"agree": 3, "disagree": 0}, "on_each_pair's_order": {"agree": 3, "disagree": 0}}, "rev-vdW-DF2 against r²SCAN+rVV10": {"on_each_member's_sign": {"agree": 3, "disagree": 0}, "on_each_pair's_order": {"agree": 3, "disagree": 0}, "mean_difference": 0.227, "mean_absolute_difference_as_percent_of_the_mean_size": 16.0, "mean_absolute_difference_in_changes_between_members_as_percent_of_their_mean_size": 15.9}, "RPBE-D3 against r²SCAN+rVV10": {"on_each_member's_sign": {"agree": 3, "disagree": 0}, "on_each_pair's_order": {"agree": 3, "disagree": 0}, "mean_difference": 0.32, "mean_absolute_difference_as_percent_of_the_mean_size": 22.6, "mean_absolute_difference_in_changes_between_members_as_percent_of_their_mean_size": 36.5}, "HSE06-D3 against r²SCAN+rVV10": {"on_each_member's_sign": {"agree": 3, "disagree": 0}, "on_each_pair's_order": {"agree": 3, "disagree": 0}, "mean_difference": -0.0133, "mean_absolute_difference_as_percent_of_the_mean_size": 1.4, "mean_absolute_difference_in_changes_between_members_as_percent_of_their_mean_size": 7.9}, "ωB97M-V against r²SCAN+rVV10": {"on_each_member's_sign": {"agree": 3, "disagree": 0}, "on_each_pair's_order": {"agree": 3, "disagree": 0}, "mean_difference": -0.04, "mean_absolute_difference_as_percent_of_the_mean_size": 2.8, "mean_absolute_difference_in_changes_between_members_as_percent_of_their_mean_size": 3.2}}}]}